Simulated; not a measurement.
{"series": "The size of a vacancy of O in crystals with a gap, at the charge 0", "what_changes": "the host", "about": "These values are gathered from the members' own records, and the series may have further members that aren't given here. A pair of members is compared in the methods that have both. The methods disagree on it if two put it in opposite orders, each by more than any stated margin, and it's otherwise too close to tell if one is within that margin. Signs are counted likewise. A percentage is null where the mean size is within the margin. Agreement between methods doesn't show that they're right.", "quantities": [{"quantity": "the relaxation volume, in Å³", "methods_and_checks": ["Plane-wave PAW DFT, from supercells' stresses, with each method on its own lattice. Against measurements, and as a share of their mean size, HSE06 missed the volumes of 12 dopants in Si, Ge, GaAs and diamond by 20% on average, the pressure shifts of 16 levels in Si, Ge, GaAs and InP by 19%, and the traceless dipoles of 6 defects in Si and diamond by 26%, with every clear sign right. Most of those levels' shifts are largely the band's own. No other host was checked, and so no oxide or nitride."], "members": [{"member": "bixbyite Sc2O3", "HSE06": 0.1, "DD-r²SCAN": 0.1, "r²SCAN": 0.2}, {"member": "bixbyite Y2O3", "HSE06": 1.4, "DD-r²SCAN": 1.5, "r²SCAN": 1.5}, {"member": "crystalline InGaZnO4 with Ga and Zn ordered", "HSE06": -4.4, "DD-r²SCAN": -4.6, "r²SCAN": -5.1}, {"member": "cuprite Cu2O", "HSE06": -18.2, "DD-r²SCAN": -18.9, "r²SCAN": -19.5}, {"member": "hexagonal La2O3", "HSE06": 7.3, "DD-r²SCAN": 7.2, "r²SCAN": 6.7}, {"member": "monoclinic HfO2", "HSE06": -1.3, "DD-r²SCAN": -1.4, "r²SCAN": -1.5}, {"member": "monoclinic ZrO2", "HSE06": -0.7, "DD-r²SCAN": -1.1, "r²SCAN": -1.1}, {"member": "orthorhombic Si2N2O", "HSE06": -9.2, "DD-r²SCAN": -9.2, "r²SCAN": -9.2}, {"member": "polar Hf0.5Zr0.5O2 with its cations ordered", "HSE06": -1.9, "DD-r²SCAN": -1.8, "r²SCAN": -2.0}, {"member": "polar orthorhombic HfO2", "HSE06": -2.0, "DD-r²SCAN": -2.0, "r²SCAN": -2.1}, {"member": "quartz-type GeO2", "HSE06": -10.4, "DD-r²SCAN": -9.5, "r²SCAN": -8.9}, {"member": "rhombohedral LaAlO3", "HSE06": -1.2, "DD-r²SCAN": -1.2, "r²SCAN": -1.3}, {"member": "rock-salt MgO", "HSE06": 2.2, "DD-r²SCAN": 2.1, "r²SCAN": 2.2}, {"member": "rutile GeO2", "HSE06": 2.2, "DD-r²SCAN": 1.4, "r²SCAN": 2.2}, {"member": "rutile SnO2", "HSE06": 1.0, "DD-r²SCAN": -0.5, "r²SCAN": 1.2}, {"member": "wurtzite BeO", "HSE06": -1.9, "DD-r²SCAN": -1.7, "r²SCAN": -1.8}, {"member": "wurtzite ZnO", "HSE06": -7.8}, {"member": "zircon-type HfSiO4", "HSE06": -3.3, "DD-r²SCAN": -3.3, "r²SCAN": -3.3}, {"member": "zircon-type ZrSiO4", "HSE06": -3.2, "DD-r²SCAN": -3.1, "r²SCAN": -3.1}, {"member": "α-Al2O3", "HSE06": -1.1, "DD-r²SCAN": -1.0, "r²SCAN": -1.0}, {"member": "α-quartz", "note": "This volume may depend on the supercell."}, {"member": "β-Ga2O3", "HSE06": -2.4, "DD-r²SCAN": -2.6, "r²SCAN": -2.7}, {"member": "θ-Al2O3", "HSE06": -1.8, "DD-r²SCAN": -1.8, "r²SCAN": -1.8}]}]}